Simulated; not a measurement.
{"series": "Pairs of S on a site of O with a defect between the sites in monoclinic HfO2, at the charge -1", "what_changes": "the partner", "about": "These values are gathered from the members' own records, and the series may have further members that aren't given here. A pair of members is compared in the methods that have both. The methods disagree on it if two put it in opposite orders, each by more than any stated margin, and it's otherwise too close to tell if one is within that margin. Signs are counted likewise. A percentage is null where the mean size is within the margin. Agreement between methods doesn't show that they're right.", "quantities": [{"quantity": "the relaxation volume with the Fermi level tied to the valence band's edge, in Å³", "methods_and_checks": ["Plane-wave PAW DFT, from supercells' stresses, with each method on its own lattice. Against measurements, and as a share of their mean size, HSE06 missed the volumes of 12 dopants in Si, Ge, GaAs and diamond by 20% on average, the pressure shifts of 16 levels in Si, Ge, GaAs and InP by 19%, and the traceless dipoles of 6 defects in Si and diamond by 26%, with every clear sign right. Most of those levels' shifts are largely the band's own. No other host was checked, and so no oxide or nitride."], "members": [{"member": "an interstitial Cu", "HSE06": 20.3, "DD-r²SCAN": 23.8, "r²SCAN": 22.1}, {"member": "an interstitial F", "HSE06": 8.2, "DD-r²SCAN": 9.1, "r²SCAN": 9.3}, {"member": "an interstitial H", "HSE06": 6.3, "DD-r²SCAN": 7.0, "r²SCAN": 7.1}], "agreement": {"margin": 0.7, "all methods": {"on_each_member's_sign": {"agree": 3, "disagree": 0}, "on_each_pair's_order": {"agree": 3, "disagree": 0}}, "DD-r²SCAN against HSE06": {"on_each_member's_sign": {"agree": 3, "disagree": 0}, "on_each_pair's_order": {"agree": 3, "disagree": 0}, "mean_difference": 1.7, "mean_absolute_difference_as_percent_of_the_mean_size": 14.7, "mean_absolute_difference_in_changes_between_members_as_percent_of_their_mean_size": 20.0}, "r²SCAN against HSE06": {"on_each_member's_sign": {"agree": 3, "disagree": 0}, "on_each_pair's_order": {"agree": 3, "disagree": 0}, "mean_difference": 1.23, "mean_absolute_difference_as_percent_of_the_mean_size": 10.6, "mean_absolute_difference_in_changes_between_members_as_percent_of_their_mean_size": 7.1}}}]}